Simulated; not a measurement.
{"material": "Pm-3m NiAl(111) on Pnma GdGaO₃(110)", "family": "metals on semiconductors and insulators", "design": {"substrate": "GdGaO3", "film": "NiAl", "fit": 1}, "method": "One abrupt interface between two stoichiometric slabs in vacuum, at 0 K, with the film strained to the substrate. Indices are on the axes of each space group's standard setting. Each crystal was relaxed beforehand in r²SCAN+rVV10 in VASP. The learned potential PET-MAD ranked its faces and endings, and with D3 chose the arrangement, and but for magnetic metals and some other magnets set the film's thinning and inner displacements and each slab's far face, which DFT holds as they are. r²SCAN+rVV10 in our DFT code (PAW, 480 eV, dipole correction) relaxed up to 6 Å on each side of the interface, and the same atoms of each slab alone, for up to three pairs of endings. The values are those of the pair with the highest work of separation less the cost of its two cuts, which is the potential's less what the bare slabs gain in DFT. Band edges are those of the unstrained bulk crystals in HSE06, plus any spin–orbit shift from r²SCAN in VASP, lined up by the atoms' potentials in each slab's middle, and followed to the interface along any field there.", "check_against_measurements": {"summary": "The barriers were compared with published measurements on 249 pairs, whatever face was measured and with a pair's two barriers related by its measured gap, and were 0.45 eV off for electrons and 0.53 for holes (root mean square), with the largest misses on wide gaps. Their differences between two substrates under one metal beat predicting none, though for electrons only narrowly without the gaps of over 5 eV, but those between two metals on one substrate didn't: they were 0.44 eV off against 0.38, though 70% of those measured at 0.2 eV or more had the right sign. The works were compared with those of 62 pairs, mostly from liquid drops on ceramics or glass and then raised by 28% (the median by which the solid metals' calculated surface energies exceed their liquids' measured surface tensions), and were 0.76 J/m² too high on average, most of all on nitrides, SiC and diamond, and their differences were worse than predicting none (1.04 against 0.54 J/m²). The dipole is unchecked. Where two metals' barriers were calculated to differ by 0.65 eV or more, the measured difference was typically a third of that, so a ranking of metals is the calculation's, and may not hold in real contacts. The 25 electron barriers that were calculated at 0.6 eV or less, with 1.5 eV or more for holes, were 0.5 eV too low on average. About a fifth of the library was added after this comparison: most of its magnets, ordered alloys and semimetals, every crystal of over 24 atoms, and those with Pr, Nd or a noble gas. Eleven electron barriers with those metals, seven of them Cr's, were then 0.77 eV off, or 0.43 without Cr on BN, which was 2.2 eV too low. Three more were stopped unfinished.", "properties": {"electron barrier": {"bar": "missed, with an error in a change of substrate of 0.63 eV, against a bar of 0.40 and 1.31 for predicting no change", "least_change_taken_as_resolved": "0.65 eV"}, "hole barrier": {"bar": "missed, with an error in a change of substrate of 0.80 eV, against a bar of 0.40 and 1.71 for predicting no change", "least_change_taken_as_resolved": "0.8 eV"}}, "failed": {"a barrier's change between two metals on one substrate": "an error of 0.44 eV, against a bar of 0.40 and 0.38 for predicting no change", "work of separation": "an error in a change of 1.04 J/m², against a bar of 0.45 and 0.54 for predicting no change"}}, "known_limit": "Against measurements of liquid metals on crystals with a gap, this method's works of separation did worse than predicting no change. They are those of ideal, clean faces, and can be many times the measured ones, above all on diamond, SiC and nitrides. Where our DFT code holds a lanthanide's 4f shell in the core, it uses pslibrary's PAW files with an added f projector. That projector was set by agreement with VASP, so a repeat in VASP isn't wholly independent.", "warnings": ["The 4f electrons of Gd are held in the core, as for a trivalent atom, by pslibrary's PAW files with an added f projector that was set by agreement with VASP.", "Nothing tests how far the two crystals would react in time, or whether this interface could be grown. Other faces, endings or oxygen contents can give very different values."], "caution": "Some of these results are doubtful; see the notes after them.", "substrate": {"formula": "GdGaO3", "space_group": "Pnma", "lattice_lengths_A": [5.528, 7.578, 5.285], "face": "(110)", "cells_in_the_ending": 1, "outer_planes_before_relaxing": "O₂, GdO at 0.5 Å, Ga₂ at 1.3 Å, GdO at 2.0 Å (the cut goes through a plane of GdO₄, and leaves it partly filled, with O₂)", "on_the_relaxed_bare_face": "each element's outermost atom lies at a depth of 0.0 Å for O, 0.4 Å for Gd and 1.2 Å for Ga", "hse06_gap_eV": 5.82, "r2scan_rvv10_gap_without_spin_orbit_coupling_eV": 4.77, "spin_orbit_coupling_included": true, "bare_ionisation_energy_eV": 7.89, "bare_electron_affinity_eV": 2.07}, "film": {"formula": "NiAl", "space_group": "Pm-3m", "lattice_lengths_A": [2.857, 2.857, 2.857], "face": "(111)", "cells_in_the_ending": 1, "outer_planes_before_relaxing": "Al, Ni at 0.8 Å, Al at 1.6 Å, Ni at 2.5 Å", "on_the_relaxed_bare_face": "each element's outermost atom lies at a depth of 0.0 Å for Al and 0.8 Å for Ni", "note": "The lattice lengths are the unstrained crystal's, and the bare levels the strained film's.", "bare_work_function_eV": 4.28}, "fit": "7 cells of NiAl(111) on 2 of GdGaO₃(110), with [12-3] along [001], in 99.2 Å² and 278 atoms; the film is strained by +1.3% and −1.1% in the plane and +0.2% along its normal", "values": {"electron_barrier_eV": 2.04, "hole_barrier_eV": 3.78, "work_of_separation_J_per_m2": 2.03, "shortest_distance_across_A": 1.74, "interface_dipole_eV": 0.17}, "standard_errors": {}, "definitions": {"electron_barrier_eV": "The substrate's conduction edge less the Fermi level.", "hole_barrier_eV": "The Fermi level less the substrate's valence edge.", "work_of_separation_J_per_m2": "The energy to part the interface into two relaxed slabs, with the film still strained.", "shortest_distance_across_A": "The shortest distance between an atom of the substrate and one of the film.", "interface_dipole_eV": "How far joining raises the film's levels against the substrate's, from where a common vacuum level puts them."}, "search": ["the learned potential PET-MAD, with D3's dispersion, relaxed 128 placings of 4 pairs of endings, and has a work of separation of 2.01 J/m² for this one", "GdGaO₃ ends, before relaxing and in one cell of its face, in O₂, GdO at 0.5 Å, Ga₂ at 1.3 Å, GdO at 2.0 Å (the cut goes through a plane of GdO₄, and leaves it partly filled, with O₂)", "NiAl ends, before relaxing and in one cell of its face, in Al, Ni at 0.8 Å, Al at 1.6 Å, Ni at 2.5 Å", "the potential has no spin, and was given Y in place of Gd"], "other_endings": ["in the same DFT with GdGaO₃ ending in GdO, O at 0.4 Å, O at 0.7 Å, Ga₂ at 1.4 Å (the cut goes through a plane of Gd₂O₄, and leaves it partly filled, with GdO₂), which ranks 0.29 J/m² behind: electron barrier 1.92 eV, hole barrier 3.90 eV, dipole +1.37 eV and work of separation 1.79 J/m², with a bare ionisation energy of 6.81 eV for GdGaO₃ and Al–O nearest across (its joined cell's furthest atom, of Ga, moved 1.96 Å; less sure, for a rearranged joined cell and the start of a reaction or of mixing)", "in the same DFT with NiAl ending in Ni, Al at 0.8 Å, Ni at 1.6 Å, Al at 2.5 Å, which ranks 0.46 J/m² behind: electron barrier 2.22 eV, hole barrier 3.61 eV, dipole +0.15 eV and work of separation 1.56 J/m², with a bare work function of 4.43 eV for NiAl and Al–O nearest across (its joined cell's furthest atom, of Ga, moved 1.79 Å; less sure, for a rearranged joined cell)"], "bonding": "shortest distance across 1.74 Å (Al–O, the film's atom first); contacts within 1.17 times their covalent radii and 0.7 Å of both atoms' shortest: Al–O 6.1 per nm² at 1.74–1.87 Å, Ni–O 1.0 per nm² at 2.13 Å, Ni–Ga 1.0 per nm² at 2.43 Å, Al–Ga 2.0 per nm² at 2.44–2.58 Å, Ni–Gd 2.0 per nm² at 3.13–3.45 Å, Al–Gd 1.0 per nm² at 3.50 Å", "structure": {"cell_A": [[-10.57, 0.0, 0.0], [-5.285, -9.381, 0.0], [0.0, 0.0, 46.08]], "symbols": "O O Gd O Ga Ga O Gd O O O O Gd O Ga Ga O Gd O O O O Gd O Ga Ga O Gd O O O O Gd O Ga Ga O Gd O O O O Gd O Ga Ga O Gd O O O O Gd O Ga Ga O Gd O O O O Gd O Ga Ga O Gd O O O O Gd O Ga Ga O Gd O O O O Gd O Ga Ga O Gd O O O O Gd O Ga Ga O Gd O O O O Gd O Ga Ga O Gd O O O O Gd O Ga Ga O Gd O O O O Gd O Ga Ga O Gd O O O O Gd O Ga Ga O Gd O O O O Gd O Ga Ga O Gd O O O O Gd O Ga Ga O Gd O O O O Gd O Ga Ga O Gd O O O O Gd O Ga Ga O Gd O O Ni Al Ni Al Ni Al Ni Al Ni Al Ni Al Ni Al Ni Al Ni Al Ni Al Ni Al Ni Al Ni Al Ni Al Ni Al Ni Al Ni Al Ni Al Ni Al Ni Al Ni Al Ni Al Ni Al Ni Al Ni Al Ni Al Ni Al Ni Al Ni Al Ni Al Ni Al Ni Al Ni Al Ni Al Ni Al Ni Al Ni Al Ni Al Ni Al Ni Al Ni Al Ni Al Ni Al Ni Al Ni Al Ni Al Ni Al Ni Al Ni Al", "substrate_atoms": 180, "positions_from_the_learned_potential_A": [[-8.47, -2.18, 7.03], [-6.06, -0.55, 7.44], [-5.2, -2.55, 7.51], [-6.35, -4.63, 7.58], [-10.45, -5.6, 8.52], [-7.7, -1.09, 8.23], [-9.15, -6.85, 8.71], [-10.54, -8.7, 9.08], [-9.76, -3.98, 9.25], [-6.8, -2.35, 9.44], [-9.48, -1.28, 9.45], [-7.46, -8.95, 9.49], [-7.64, -4.38, 9.52], [-6.36, -6.41, 9.8], [-8.01, -7.33, 10.41], [-10.48, -2.64, 10.53], [-9.58, -8.29, 11.13], [-8.01, -0.89, 11.31], [-8.51, -5.68, 11.33], [-6.29, -4.01, 11.54], [-8.96, -2.93, 11.69], [-5.84, -1.24, 11.76], [-5.39, -6.07, 11.89], [-6.92, -8.0, 12.04], [-10.57, -8.99, 12.68], [-7.93, -4.3, 12.68], [-8.98, -0.57, 13.34], [-10.48, -2.56, 13.52], [-10.04, -7.36, 13.66], [-6.88, -5.59, 13.79], [-9.52, -4.63, 13.81], [-7.4, -2.86, 13.93], [-7.84, -7.66, 14.08], [-6.33, -0.27, 14.25], [-7.93, -1.24, 14.92], [-10.57, -5.93, 14.92], [-9.52, -2.2, 15.58], [-8.02, -4.19, 15.75], [-8.46, -8.99, 15.9], [-6.33, -7.22, 16.02], [-8.98, -6.26, 16.04], [-5.81, -4.49, 16.17], [-5.37, -9.29, 16.31], [-6.88, -1.9, 16.49], [-10.57, -2.86, 17.15], [-7.93, -7.55, 17.15], [-8.98, -3.83, 17.81], [-10.48, -5.82, 17.98], [-10.04, -1.24, 18.13], [-6.88, -8.85, 18.26], [-9.52, -7.89, 18.27], [-7.4, -6.12, 18.4], [-7.84, -1.54, 18.55], [-6.33, -3.53, 18.72], [-7.93, -4.49, 19.38], [-10.57, -9.18, 19.38], [-9.52, -5.46, 20.04], [-8.02, -7.45, 20.22], [-8.46, -2.86, 20.36], [-6.33, -1.1, 20.49], [-8.98, -0.14, 20.51], [-5.81, -7.75, 20.63], [-5.37, -3.17, 20.78], [-6.88, -5.15, 20.95], [-10.55, -6.11, 21.59], [-7.93, -1.44, 21.64], [-8.93, -7.1, 22.28], [-10.48, -9.05, 22.42], [-10.01, -4.44, 22.58], [-6.94, -2.84, 22.65], [-9.59, -1.68, 22.85], [-2.12, -0.02, 22.94], [-7.84, -4.9, 22.92], [-6.31, -6.83, 23.19], [-7.9, -7.77, 23.95], [-10.6, -3.05, 23.82], [-9.51, -8.74, 24.61], [-8.22, -1.04, 24.88], [-8.58, -6.1, 24.78], [-6.35, -4.55, 24.89], [-9.08, -3.2, 25.05], [-5.99, -1.75, 25.2], [-5.2, -6.65, 25.14], [-6.77, -8.16, 25.62], [-5.37, -0.11, 26.17], [-8.14, -4.64, 25.9], [-9.47, -0.94, 26.82], [-10.62, -2.99, 26.84], [-9.83, -5.11, 26.91], [-7.26, -3.67, 27.17], [-3.19, -2.18, 7.03], [-0.77, -0.55, 7.44], [-10.48, -2.55, 7.51], [-11.64, -4.63, 7.58], [-5.17, -5.6, 8.52], [-2.41, -1.09, 8.23], [-3.86, -6.85, 8.71], [-5.26, -8.7, 9.08], [-4.48, -3.98, 9.25], [-1.51, -2.35, 9.44], [-4.2, -1.28, 9.45], [-12.74, -8.95, 9.49], [-12.92, -4.38, 9.52], [-11.64, -6.41, 9.8], [-13.3, -7.33, 10.41], [-5.19, -2.64, 10.53], [-14.86, -8.29, 11.13], [-2.73, -0.89, 11.31], [-3.22, -5.68, 11.33], [-11.57, -4.01, 11.54], [-3.67, -2.93, 11.69], [-11.13, -1.24, 11.76], [-10.68, -6.07, 11.89], [-12.21, -8.0, 12.04], [-5.29, -8.99, 12.68], [-2.64, -4.3, 12.68], [-3.69, -0.57, 13.34], [-5.2, -2.56, 13.52], [-4.76, -7.36, 13.66], [-12.17, -5.59, 13.79], [-4.24, -4.63, 13.81], [-2.12, -2.86, 13.93], [-13.12, -7.66, 14.08], [-1.05, -0.27, 14.25], [-2.64, -1.24, 14.92], [-5.29, -5.93, 14.92], [-4.24, -2.2, 15.58], [-2.73, -4.19, 15.75], [-13.74, -8.99, 15.9], [-11.62, -7.22, 16.02], [-3.69, -6.26, 16.04], [-11.1, -4.49, 16.17], [-10.66, -9.29, 16.31], [-1.6, -1.9, 16.49], [-5.29, -2.86, 17.15], [-13.21, -7.55, 17.15], [-3.69, -3.83, 17.81], [-5.2, -5.82, 17.98], [-4.76, -1.24, 18.13], [-12.17, -8.85, 18.26], [-14.81, -7.89, 18.27], [-12.69, -6.12, 18.4], [-2.55, -1.54, 18.55], [-11.62, -3.53, 18.72], [-2.64, -4.49, 19.38], [-5.29, -9.18, 19.38], [-4.24, -5.46, 20.04], [-13.3, -7.45, 20.22], [-3.17, -2.86, 20.36], [-1.05, -1.1, 20.49], [-3.69, -0.14, 20.51], [-11.1, -7.75, 20.63], [-10.66, -3.17, 20.78], [-12.17, -5.15, 20.95], [-5.27, -6.12, 21.57], [-2.65, -1.42, 21.59], [-14.2, -7.03, 22.23], [-5.22, -9.04, 22.43], [-4.76, -4.49, 22.55], [-1.64, -2.74, 22.76], [-4.33, -1.75, 22.73], [-7.35, -0.07, 22.88], [-13.16, -4.81, 22.93], [-11.52, -6.8, 23.15], [-13.14, -7.77, 23.76], [-5.44, -3.1, 23.78], [-14.78, -8.58, 24.39], [-2.93, -1.39, 24.59], [-13.58, -6.12, 24.74], [-11.61, -4.4, 24.99], [-3.75, -3.49, 24.86], [-0.93, -1.6, 25.37], [-10.73, -6.59, 25.23], [-12.12, -8.43, 25.31], [-0.91, -0.14, 26.77], [-2.69, -4.67, 25.95], [-3.73, -1.43, 26.69], [-5.17, -3.27, 26.66], [-4.16, -5.46, 26.95], [-2.25, -3.52, 27.45], [-5.28, -1.68, 39.05], [-11.3, -8.83, 38.53], [-9.03, -9.28, 37.7], [-5.24, -1.7, 36.79], [-11.27, -8.85, 36.0], [-9.0, -9.31, 35.2], [-5.21, -1.72, 34.35], [-11.23, -8.87, 33.53], [-8.94, -9.35, 32.69], [-5.15, -1.76, 31.9], [-11.18, -8.91, 31.05], [-3.63, -0.03, 30.14], [-5.18, -1.86, 29.5], [-11.21, -8.88, 28.56], [-6.03, -5.7, 39.05], [-6.77, -3.47, 38.53], [-4.5, -3.92, 37.7], [-6.0, -5.72, 36.79], [-6.74, -3.49, 36.0], [-4.47, -3.95, 35.2], [-5.96, -5.74, 34.35], [-6.69, -3.51, 33.59], [-4.43, -3.99, 32.69], [-5.93, -5.8, 31.96], [-6.69, -3.56, 31.2], [-4.4, -3.99, 30.12], [-5.94, -5.78, 29.63], [-6.96, -3.61, 28.88], [-9.05, -3.02, 39.05], [-9.79, -0.79, 38.53], [-7.52, -1.24, 37.7], [-9.02, -3.04, 36.79], [-9.76, -0.81, 36.0], [-7.49, -1.27, 35.2], [-8.98, -3.06, 34.35], [-9.73, -0.84, 33.53], [-7.43, -1.28, 32.72], [-8.96, -3.07, 31.98], [-9.7, -0.84, 31.02], [-7.4, -1.3, 30.22], [-9.06, -3.1, 29.68], [-9.36, -0.72, 28.57], [-9.81, -7.04, 39.05], [-10.54, -4.81, 38.53], [-8.28, -5.26, 37.7], [-9.77, -7.06, 36.79], [-10.52, -4.83, 36.0], [-8.24, -5.29, 35.2], [-9.74, -7.08, 34.35], [-10.51, -4.85, 33.54], [-8.21, -5.29, 32.79], [-9.71, -7.11, 31.97], [-10.47, -4.88, 31.08], [-8.18, -5.38, 30.37], [-9.62, -7.25, 29.65], [-10.12, -5.25, 28.66], [-12.83, -4.36, 39.05], [-2.99, -2.13, 38.53], [-11.3, -2.58, 37.7], [-12.79, -4.38, 36.79], [-2.97, -2.15, 36.0], [-11.26, -2.61, 35.2], [-12.76, -4.4, 34.35], [-2.93, -2.18, 33.49], [-11.25, -2.62, 32.67], [-12.74, -4.41, 31.82], [-2.89, -2.2, 30.84], [-11.23, -2.61, 30.15], [-12.58, -4.48, 29.37], [-2.93, -1.96, 28.23], [-13.58, -8.38, 39.05], [-3.75, -6.15, 38.53], [-12.05, -6.6, 37.7], [-13.55, -8.4, 36.79], [-3.72, -6.17, 36.0], [-12.02, -6.63, 35.2], [-13.51, -8.42, 34.35], [-3.68, -6.2, 33.53], [-11.99, -6.62, 32.68], [-13.48, -8.44, 31.92], [-3.65, -6.19, 31.01], [-11.93, -6.65, 30.11], [-13.43, -8.38, 29.57], [-3.77, -6.26, 28.54], [-1.5, -0.34, 39.05], [-7.52, -7.49, 38.53], [-5.26, -7.94, 37.7], [-1.46, -0.36, 36.79], [-7.5, -7.51, 36.0], [-5.22, -7.97, 35.2], [-1.43, -0.38, 34.35], [-7.46, -7.55, 33.56], [-5.2, -8.03, 32.7], [-1.4, -0.44, 31.82], [-7.41, -7.63, 31.12], [-5.16, -8.01, 30.17], [-1.3, -0.41, 29.15], [-7.41, -7.45, 28.68]], "relaxed_positions_A": [[-8.47, -2.18, 7.03], [-6.06, -0.55, 7.44], [-5.2, -2.55, 7.51], [-6.35, -4.63, 7.58], [-10.45, -5.6, 8.52], [-7.7, -1.09, 8.23], [-9.15, -6.85, 8.71], [-10.54, -8.7, 9.08], [-9.76, -3.98, 9.25], [-6.8, -2.35, 9.44], [-9.48, -1.28, 9.45], [-7.46, -8.95, 9.49], [-7.64, -4.38, 9.52], [-6.36, -6.41, 9.8], [-8.01, -7.33, 10.41], [-10.48, -2.64, 10.53], [-9.58, -8.29, 11.13], [-8.01, -0.89, 11.31], [-8.51, -5.68, 11.33], [-6.29, -4.01, 11.54], [-8.96, -2.93, 11.69], [-5.84, -1.24, 11.76], [-5.39, -6.07, 11.89], [-6.92, -8.0, 12.04], [-10.57, -8.99, 12.68], [-7.93, -4.3, 12.68], [-8.98, -0.57, 13.34], [-10.48, -2.56, 13.52], [-10.04, -7.36, 13.66], [-6.88, -5.59, 13.79], [-9.52, -4.63, 13.81], [-7.4, -2.86, 13.93], [-7.84, -7.66, 14.08], [-6.33, -0.27, 14.25], [-7.93, -1.24, 14.92], [-10.57, -5.93, 14.92], [-9.52, -2.2, 15.58], [-8.02, -4.19, 15.75], [-8.46, -8.99, 15.9], [-6.33, -7.22, 16.02], [-8.98, -6.26, 16.04], [-5.81, -4.49, 16.17], [-5.37, -9.29, 16.31], [-6.88, -1.9, 16.49], [-10.57, -2.86, 17.15], [-7.93, -7.55, 17.15], [-8.98, -3.83, 17.81], [-10.48, -5.82, 17.98], [-10.04, -1.24, 18.13], [-6.88, -8.85, 18.26], [-9.52, -7.89, 18.27], [-7.4, -6.12, 18.4], [-7.84, -1.54, 18.55], [-6.33, -3.53, 18.72], [-7.93, -4.49, 19.38], [-10.57, -9.18, 19.38], [-9.52, -5.46, 20.04], [-8.02, -7.45, 20.22], [-8.46, -2.86, 20.36], [-6.33, -1.1, 20.49], [-8.98, -0.14, 20.51], [-5.81, -7.75, 20.63], [-5.37, -3.17, 20.78], [-6.88, -5.15, 20.95], [-10.56, -6.12, 21.61], [-7.92, -1.44, 21.66], [-8.96, -7.07, 22.31], [-10.5, -9.08, 22.46], [-10.04, -4.49, 22.62], [-6.87, -2.78, 22.68], [-9.54, -1.74, 22.74], [-2.16, 0.02, 22.83], [-7.8, -4.84, 23.01], [-6.32, -6.83, 23.23], [-7.95, -7.77, 23.9], [-10.55, -3.05, 23.79], [-9.57, -8.71, 24.6], [-8.3, -1.09, 24.94], [-8.48, -6.14, 24.89], [-6.28, -4.52, 24.96], [-8.96, -3.34, 24.95], [-5.92, -1.7, 25.24], [-5.31, -6.78, 25.3], [-6.93, -8.52, 25.42], [-5.46, -0.02, 26.11], [-8.07, -4.63, 25.99], [-9.19, -1.23, 26.98], [-10.67, -2.91, 26.8], [-9.77, -5.02, 27.0], [-7.16, -3.69, 27.26], [-3.19, -2.18, 7.03], [-0.77, -0.55, 7.44], [-10.48, -2.55, 7.51], [-11.64, -4.63, 7.58], [-5.17, -5.6, 8.52], [-2.41, -1.09, 8.23], [-3.86, -6.85, 8.71], [-5.26, -8.7, 9.08], [-4.48, -3.98, 9.25], [-1.51, -2.35, 9.44], [-4.2, -1.28, 9.45], [-12.74, -8.95, 9.49], [-12.92, -4.38, 9.52], [-11.64, -6.41, 9.8], [-13.3, -7.33, 10.41], [-5.19, -2.64, 10.53], [-14.86, -8.29, 11.13], [-2.73, -0.89, 11.31], [-3.22, -5.68, 11.33], [-11.57, -4.01, 11.54], [-3.67, -2.93, 11.69], [-11.13, -1.24, 11.76], [-10.68, -6.07, 11.89], [-12.21, -8.0, 12.04], [-5.29, -8.99, 12.68], [-2.64, -4.3, 12.68], [-3.69, -0.57, 13.34], [-5.2, -2.56, 13.52], [-4.76, -7.36, 13.66], [-12.17, -5.59, 13.79], [-4.24, -4.63, 13.81], [-2.12, -2.86, 13.93], [-13.12, -7.66, 14.08], [-1.05, -0.27, 14.25], [-2.64, -1.24, 14.92], [-5.29, -5.93, 14.92], [-4.24, -2.2, 15.58], [-2.73, -4.19, 15.75], [-13.74, -8.99, 15.9], [-11.62, -7.22, 16.02], [-3.69, -6.26, 16.04], [-11.1, -4.49, 16.17], [-10.66, -9.29, 16.31], [-1.6, -1.9, 16.49], [-5.29, -2.86, 17.15], [-13.21, -7.55, 17.15], [-3.69, -3.83, 17.81], [-5.2, -5.82, 17.98], [-4.76, -1.24, 18.13], [-12.17, -8.85, 18.26], [-14.81, -7.89, 18.27], [-12.69, -6.12, 18.4], [-2.55, -1.54, 18.55], [-11.62, -3.53, 18.72], [-2.64, -4.49, 19.38], [-5.29, -9.18, 19.38], [-4.24, -5.46, 20.04], [-13.3, -7.45, 20.22], [-3.17, -2.86, 20.36], [-1.05, -1.1, 20.49], [-3.69, -0.14, 20.51], [-11.1, -7.75, 20.63], [-10.66, -3.17, 20.78], [-12.17, -5.15, 20.95], [-5.28, -6.13, 21.61], [-2.66, -1.43, 21.59], [-14.24, -7.05, 22.24], [-5.21, -9.06, 22.46], [-4.78, -4.49, 22.58], [-1.62, -2.75, 22.69], [-4.27, -1.77, 22.76], [-7.39, -0.03, 22.88], [-13.16, -4.81, 22.96], [-11.58, -6.77, 23.18], [-13.19, -7.75, 23.81], [-5.36, -3.08, 23.82], [-14.79, -8.6, 24.45], [-2.69, -1.32, 24.6], [-13.75, -6.12, 24.75], [-11.67, -4.49, 25.08], [-3.69, -3.4, 24.93], [-0.58, -1.77, 25.01], [-10.67, -6.53, 25.27], [-12.17, -8.35, 25.36], [-1.98, 0.33, 27.19], [-2.75, -4.72, 25.98], [-3.27, -1.15, 26.82], [-5.1, -3.17, 26.74], [-4.16, -5.47, 27.04], [-2.33, -3.52, 27.51], [-5.25, -1.67, 39.16], [-11.27, -8.83, 38.65], [-9.0, -9.28, 37.82], [-5.21, -1.7, 36.91], [-11.24, -8.85, 36.11], [-8.97, -9.3, 35.32], [-5.18, -1.72, 34.47], [-11.22, -8.86, 33.64], [-8.93, -9.31, 32.78], [-5.13, -1.72, 32.0], [-11.19, -8.88, 31.12], [-3.61, 0.01, 30.27], [-5.14, -1.84, 29.58], [-11.15, -8.95, 28.62], [-6.0, -5.69, 39.16], [-6.74, -3.47, 38.65], [-4.47, -3.92, 37.82], [-5.97, -5.72, 36.91], [-6.71, -3.49, 36.11], [-4.44, -3.94, 35.32], [-5.93, -5.74, 34.47], [-6.67, -3.49, 33.7], [-4.4, -3.97, 32.78], [-5.91, -5.78, 32.1], [-6.66, -3.53, 31.31], [-4.38, -3.96, 30.25], [-5.92, -5.73, 29.8], [-6.94, -3.62, 28.98], [-9.02, -3.01, 39.16], [-9.76, -0.79, 38.65], [-7.49, -1.24, 37.82], [-8.99, -3.04, 36.91], [-9.73, -0.81, 36.11], [-7.46, -1.26, 35.32], [-8.95, -3.06, 34.47], [-9.71, -0.83, 33.64], [-7.41, -1.26, 32.76], [-8.95, -3.06, 32.11], [-9.67, -0.83, 31.12], [-7.4, -1.28, 30.26], [-9.03, -3.09, 29.83], [-9.47, -0.66, 28.61], [-9.78, -7.03, 39.16], [-10.52, -4.81, 38.65], [-8.25, -5.26, 37.82], [-9.74, -7.06, 36.91], [-10.49, -4.83, 36.11], [-8.21, -5.28, 35.32], [-9.71, -7.08, 34.47], [-10.49, -4.85, 33.65], [-8.19, -5.27, 32.91], [-9.7, -7.08, 32.08], [-10.49, -4.86, 31.17], [-8.18, -5.34, 30.53], [-9.66, -7.21, 29.76], [-10.07, -5.15, 28.75], [-12.8, -4.35, 39.16], [-2.97, -2.13, 38.65], [-11.27, -2.58, 37.82], [-12.76, -4.38, 36.91], [-2.94, -2.15, 36.11], [-11.23, -2.6, 35.32], [-12.73, -4.4, 34.47], [-2.91, -2.17, 33.62], [-11.24, -2.62, 32.75], [-12.73, -4.39, 31.92], [-2.89, -2.19, 31.01], [-11.22, -2.58, 30.24], [-12.57, -4.43, 29.41], [-2.88, -2.0, 28.44], [-13.55, -8.37, 39.16], [-3.72, -6.15, 38.65], [-12.02, -6.6, 37.82], [-13.52, -8.4, 36.91], [-3.69, -6.17, 36.11], [-11.99, -6.62, 35.32], [-13.48, -8.42, 34.47], [-3.66, -6.2, 33.64], [-11.98, -6.61, 32.72], [-13.47, -8.42, 32.01], [-3.64, -6.18, 31.11], [-11.94, -6.62, 30.15], [-13.43, -8.36, 29.64], [-3.79, -6.22, 28.65], [-1.47, -0.33, 39.16], [-7.5, -7.49, 38.65], [-5.23, -7.94, 37.82], [-1.44, -0.36, 36.91], [-7.47, -7.51, 36.11], [-5.19, -7.96, 35.32], [-1.4, -0.38, 34.47], [-7.44, -7.54, 33.66], [-5.18, -8.02, 32.79], [-1.39, -0.42, 31.95], [-7.41, -7.61, 31.2], [-5.17, -7.98, 30.25], [-1.29, -0.42, 29.41], [-7.47, -7.2, 28.78]], "largest_force_eV_per_A": 0.044}, "notes_on_the_results": {"warnings": ["GdGaO₃'s bare levels, and so the dipole, are those of its partly filled plane, and may be far from a real surface's. So may the line-up, where the crystals hardly bond.", "The joined cell has rearranged, moving an atom of Ga in GdGaO₃ by 2.3 Å, and another search could end elsewhere.", "The crystals have begun to react or mix, and the values include that. These atoms have lost at least half of their shortest bonds to their own crystal, and are bonded to the other: 1 O of GdGaO₃ (from Ga to Al) and 1 Ga of GdGaO₃ (from O to Ni)."]}, "run_times": ["structure search with the learned potential PET-MAD and D3 (278 atoms): 1,719 s on 16 vCPUs (AMD EPYC).", "r²SCAN+rVV10 potentials and edges of a bulk crystal in our DFT code (20 atoms): 6 s on 16 vCPUs (AMD EPYC).", "HSE06 band edges of a bulk crystal in our DFT code (20 atoms): 21 s on 60 vCPUs (AMD EPYC).", "r²SCAN+rVV10 relaxation of a slab in our DFT code, 10 runs (180 to 278 atoms): 885 to 15,476 s each on 16 vCPUs (AMD EPYC, Intel Xeon).", "r²SCAN+rVV10 single point of a slab in our DFT code, 3 runs (278 atoms): 1,785 to 5,517 s each on 60 vCPUs (AMD EPYC, Intel Xeon).", "r²SCAN+rVV10 single point of a slab in our DFT code, 2 runs (180 atoms): 2,098 to 2,521 s each on 16 vCPUs (AMD EPYC).", "r²SCAN+rVV10 relaxation of a slab in our DFT code, 2 runs (98 atoms): 61 to 64 s each on 16 vCPUs (AMD EPYC).", "r²SCAN+rVV10 single point of a slab in our DFT code, 2 runs (98 atoms): 97 to 143 s each on 16 vCPUs (AMD EPYC)."]}